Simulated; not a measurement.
{"formula": "CsK5At6", "space_group": "C2/m", "property": "relaxed structure and formation energy", "method": {"name": "r²SCAN+rVV10", "program": "our DFT code", "known_error": "On compounds with a large volume per atom in our tests, it missed measured formation enthalpies by 0.06 eV per atom and volumes by 1.7% on average."}, "notes": ["A learned potential took the relaxation's first steps, and DFT finished it. No distortion of lower symmetry was looked for, except any that an order of spins or orbitals brings, so the crystal may be unstable against one.", "The values with spin–orbit coupling rest on a further run, with no atom moved. All the others leave it out. In our tests on six compounds, our DFT code and VASP differed by 0.01 eV per atom on average in the coupling's effect on the formation energy.", "The hull is built from a list of measured and predicted phases of these elements, in the same method. Most of those were relaxed by a learned potential and then loosely by DFT, which in a few left the potential's cell as it was.", "A label such as K1 counts that element's sites, in the structure's order.", "The formation energy is relative to bcc Cs, bcc K and solid At₂ (a calculated form, as the solid has never been made).", "Our list of phases has no other structure of this formula, so none was compared.", "Nearly all the compounds of At from which the hull is built are copies of like elements' compounds, so a missing competing phase is likelier than usual.", "Spin–orbit coupling, left out unless a result names it, is strong in At. In our r²SCAN tests it raised four astatides' formation energies by 0.2 eV per At atom, lowered KAtF₄'s by as much, and narrowed the astatides' gaps by up to 0.9 eV.", "Astatine has no stable isotope, so this crystal is radioactive.", "The gap in r²SCAN+rVV10 is typically 20 to 30% too narrow, by our tests.", "With spin–orbit coupling a gap in r²SCAN+rVV10 is usually too narrow, so it needn't be nearer the real one than the gap without."], "values": {"formation_energy_eV_per_atom": -1.497, "energy_above_hull_meV_per_atom": 14, "band_gap_eV": 3.53, "gap_is_direct": true, "least_direct_gap_eV": 3.53, "density_g_per_cm3": 4.52, "volume_Å3_per_atom": 48.57, "magnetic_order": "none", "formation_energy_with_spin_orbit_eV_per_atom": -1.383, "band_gap_with_spin_orbit_eV": 2.7, "least_direct_gap_with_spin_orbit_eV": 2.7, "dimensions_of_bonding": 3, "is_polar": false, "nearest_neighbours_Å": {"K–At": 3.51, "Cs–At": 3.8}, "neighbours": {"Cs": "6 At (2 at 3.80 and 4 at 3.81 Å) [CsAt₆ octahedron]", "K1": "6 At (2 at 3.51 and 4 at 3.66 Å) [KAt₆ octahedron, angles 85 to 95°]", "K2": "6 At (2 at 3.63 and 4 at 3.64 Å) [KAt₆ octahedron, angles 88 to 96°]", "K3": "6 At (2 at 3.55, 2 at 3.62 and 2 at 3.67 Å) [KAt₆ octahedron, angles 87 to 96°]", "At1": "5 K (1 at 3.51, 2 at 3.62 and 2 at 3.64 Å) and 1 Cs at 3.80 Å", "At2": "5 K at 3.55 to 3.67 Å and 1 Cs at 3.81 Å"}, "lowest_mixture_of_other_formulas": [{"formula": "KAt", "space_group": "Fm-3m", "share_of_atoms": 0.833, "formation_energy_eV_per_atom": -1.491, "structure_is_by_analogy": true}, {"formula": "CsAt", "space_group": "Pm-3m", "share_of_atoms": 0.167, "formation_energy_eV_per_atom": -1.614, "structure_is_by_analogy": true}], "energy_above_that_mixture_meV_per_atom": 14}, "structure": {"cell": {"a": 8.944, "b": 15.477, "c": 8.937, "beta": 109.55}, "sites": [["Cs", "2a", 0, 0, 0], ["K", "2d", 0, 0.5, 0.5], ["K", "4g", 0, 0.3318, 0], ["K", "4h", 0, 0.1615, 0.5], ["At", "4i", 0.2634, 0, 0.7435], ["At", "8j", 0.2387, 0.3258, 0.7404]], "relaxed_in": "r²SCAN+rVV10", "before_relaxation": {"source": "a guess, made by putting other elements into another crystal's structure, with its cell estimated from like compounds, by learned potentials and a fit to DFT's volumes", "space_group": "C2/m", "cell": {"a": 9.041, "b": 15.659, "c": 9.024, "beta": 109.57}, "sites": [["Cs", "2a", 0, 0, 0], ["K", "2d", 0, 0.5, 0.5], ["K", "4g", 0, 0.325, 0], ["K", "4h", 0, 0.1525, 0.5], ["At", "4i", 0.2812, 0, 0.7575], ["At", "8j", 0.2305, 0.322, 0.7301]]}}, "notes_on_the_results": {"notes": ["The relaxed crystal is itself among the listed phases, one built by analogy with a form of CsK₅I₆.", "No moments survive from a start with parallel spins.", "The band gap is direct, at Γ."]}, "run_times": {"relaxation_and_ground_state": ["The learned potential PET-MAD, first guess at the structure, which DFT may not use (12 atoms): 10 s on 4 vCPUs (Intel Xeon).", "Our DFT code, r²SCAN+rVV10 single point (12 atoms, 3×3×3 k-mesh, spin-polarised): 38 s on 16 vCPUs (Intel Xeon).", "Our DFT code, r²SCAN+rVV10 single point (12 atoms, 18 k-points): 65 s on 4 vCPUs (Intel Xeon).", "Our DFT code, r²SCAN+rVV10 relaxation, 2 runs (12 atoms): 57 s (80 k-points, 2 steps) and 4.3 min (3×3×3 k-mesh, 17 steps) on 16 vCPUs (Intel Xeon).", "Our DFT code, r²SCAN+rVV10 single point with band energies (12 atoms, 3×3×3 k-mesh, bands at 52 k-points): 32 s on 16 vCPUs (Intel Xeon).", "Our DFT code, r²SCAN+rVV10 single point with band energies (12 atoms, 3×3×3 k-mesh, bands at 5 k-points): 56 s on 4 vCPUs (Intel Xeon).", "Our DFT code, r²SCAN+rVV10+SOC single point with band energies, 2 runs (12 atoms, 18 k-points): 1.8 min (bands at 9 k-points) and 20 min (with a search for the band edges over many further k-points) on 16 vCPUs (Intel Xeon).", "Together these used 7.7 vCPU-hours."]}}